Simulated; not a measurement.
{"material": "Ia-3 Y₂O₃(110) on Pca2₁ ZrO₂(110)", "family": "junctions of semiconductors and insulators", "design": {"substrate": "ZrO2 Pca2_1", "film": "Y2O3", "fit": 1}, "method": "One abrupt interface between two stoichiometric slabs in vacuum, at 0 K, with the film strained to the substrate. Indices are on the axes of each space group's standard setting. Each crystal was relaxed beforehand in r²SCAN+rVV10 in VASP. The learned potential PET-MAD ranked its faces and endings, and with D3 chose the arrangement, and but for magnetic metals and some other magnets set the film's thinning and inner displacements and each slab's far face, which DFT holds as they are. r²SCAN+rVV10 in our DFT code (PAW, 480 eV, dipole correction) relaxed up to 6 Å on each side of the interface, and the same atoms of each slab alone, for up to three pairs of endings. The values are those of the pair with the highest work of separation less the cost of its two cuts, which is the potential's less what the bare slabs gain in DFT. Band edges are those of the unstrained bulk crystals in HSE06, plus any spin–orbit shift from r²SCAN in VASP, lined up by the atoms' potentials in each slab's middle, and followed to the interface along any field there.", "check_against_measurements": {"summary": "The valence offsets were compared with published measurements on 103 pairs, whatever face was measured, and the conduction offsets on 40, many of them derived from measured gaps. They were 0.91 and 0.93 eV off (root mean square). Half of the valence offsets were within 0.38 eV, but 19 missed by over 1 eV, and the worst by 3.9 eV. Sorted afterwards, those with a face that is said to be made neutral by a partly filled plane, or with a warning of a field, did no better than predicting no change, and those with a gap of over 6 eV were about 1.2 eV off. The work and the dipole are unchecked. About a fifth of the library was added after this comparison: most of its magnets, ordered alloys and semimetals, every crystal of over 24 atoms, and those with Pr, Nd or a noble gas.", "properties": {"valence offset": {"bar": "missed, with a mean error in a change of 0.92 eV, against a bar of 0.35 and 1.76 for predicting no change", "least_change_taken_as_resolved": "0.95 eV"}, "conduction offset": {"bar": "missed, with a mean error in a change of 0.70 eV, against a bar of 0.35 and 1.42 for predicting no change", "least_change_taken_as_resolved": "0.95 eV"}}}, "warnings": ["Only those faces of Y₂O₃ that have small cells were tried, so it may have one of lower energy.", "Nothing tests how far the two crystals would react in time, or whether this interface could be grown. Other faces, endings or oxygen contents can give very different values."], "substrate": {"formula": "ZrO2", "space_group": "Pca2_1", "lattice_lengths_A": [5.272, 5.064, 5.085], "face": "(110)", "cells_in_the_ending": 1, "outer_planes_before_relaxing": "ZrO₃, Zr at 0.4 Å, O at 0.9 Å, O at 1.3 Å", "on_the_relaxed_bare_face": "each element's outermost atom lies at a depth of 0.0 Å for O and 0.4 Å for Zr", "hse06_gap_eV": 5.5, "r2scan_rvv10_gap_without_spin_orbit_coupling_eV": 4.39, "spin_orbit_coupling_included": true, "bare_ionisation_energy_eV": 6.95, "bare_electron_affinity_eV": 1.45}, "film": {"formula": "Y2O3", "space_group": "Ia-3", "lattice_lengths_A": [10.585, 10.585, 10.585], "face": "(110)", "cells_in_the_ending": 1, "outer_planes_before_relaxing": "YO₃, Y₃O₂ at 0.4 Å, O at 0.6 Å, Y₃O₃ at 2.1 Å", "on_the_relaxed_bare_face": "each element's outermost atom lies at a depth of 0.0 Å for O and 0.2 Å for Y", "note": "The lattice lengths are the unstrained crystal's, and the bare levels the strained film's.", "hse06_gap_eV": 5.68, "r2scan_rvv10_gap_without_spin_orbit_coupling_eV": 4.61, "spin_orbit_coupling_included": true, "bare_ionisation_energy_eV": 6.03, "bare_electron_affinity_eV": 0.35}, "fit": "1 cell of Y₂O₃(110) on 2 of ZrO₂(110), with [1-1-1] along [1-11], in 74.3 Å² and 220 atoms; the film is strained by −2.3% and −3.9% in the plane and +3.0% along its normal", "values": {"valence_offset_eV": -0.29, "conduction_offset_eV": -0.12, "work_of_separation_J_per_m2": 3.18, "shortest_distance_across_A": 2.09, "interface_dipole_eV": -1.21, "alignment": "between types I and II, as the two conduction edges are nearly level"}, "standard_errors": {"work_of_separation_J_per_m2": 0.05, "valence_offset_eV": 0.03, "conduction_offset_eV": 0.03, "interface_dipole_eV": 0.12, "shortest_distance_across_A": 0.01}, "definitions": {"valence_offset_eV": "The film's valence edge less the substrate's.", "conduction_offset_eV": "The film's conduction edge less the substrate's.", "work_of_separation_J_per_m2": "The energy to part the interface into two relaxed slabs, with the film still strained.", "shortest_distance_across_A": "The shortest distance between an atom of the substrate and one of the film.", "interface_dipole_eV": "How far joining raises the film's levels against the substrate's, from where a common vacuum level puts them.", "standard_errors": "Rough allowances for tied endings, a field in a slab, charge in r²SCAN's bands or a semimetal's gap on the k-mesh. They aren't statistical, and leave out the method's own error."}, "search": ["the learned potential PET-MAD, with D3's dispersion, relaxed 128 placings of 4 pairs of endings, and has a work of separation of 3.24 J/m² for this one", "ZrO₂ ends, before relaxing and in one cell of its face, in ZrO₃, Zr at 0.4 Å, O at 0.9 Å, O at 1.3 Å", "Y₂O₃ ends, before relaxing and in one cell of its face, in YO₃, Y₃O₂ at 0.4 Å, O at 0.6 Å, Y₃O₃ at 2.1 Å"], "other_endings": ["in the same DFT with ZrO₂ ending in O, Zr₂O at 0.6 Å, O₂ at 0.9 Å, ZrO₃ at 2.4 Å and Y₂O₃ ending in Y₃O₃, YO₃ at 0.4 Å, YO₃ at 1.9 Å, Y₃O₂ at 2.2 Å, which ranks 0.05 J/m² behind: valence offset −0.23 eV, conduction offset −0.05 eV, dipole −1.45 eV and work of separation 3.28 J/m², with a bare ionisation energy of 7.05 eV for ZrO₂, a bare ionisation energy of 5.83 eV for Y₂O₃ and O–Zr nearest across (its joined cell's furthest atom, of Zr, moved 0.51 Å)", "in the same DFT with ZrO₂ ending in O, Zr₂O at 0.6 Å, O₂ at 0.9 Å, ZrO₃ at 2.4 Å, which ranks 0.10 J/m² behind: valence offset −0.27 eV, conduction offset −0.09 eV, dipole −1.29 eV and work of separation 3.23 J/m², with a bare ionisation energy of 7.05 eV for ZrO₂ and O–Zr nearest across (its joined cell's furthest atom, of O, moved 0.34 Å)", "another pair of endings ties with the first, in this ranking or in the potential's alone, so its values could have come first"], "bonding": "shortest distance across 2.09 Å (O–Zr, the film's atom first); contacts within 1.17 times their covalent radii and 0.7 Å of both atoms' shortest: O–Zr 8.1 per nm² at 2.09–2.67 Å, Y–O 10.8 per nm² at 2.15–2.78 Å", "structure": {"cell_A": [[5.085, 7.31, 0.0], [-5.085, 7.31, 0.0], [0.0, 0.0, 50.4]], "symbols": "O O O Zr Zr O O Zr Zr O O O O O O Zr Zr O O Zr Zr O O O O O O Zr Zr O O Zr Zr O O O O O O Zr Zr O O Zr Zr O O O O O O Zr Zr O O Zr Zr O O O O O O Zr Zr O O Zr Zr O O O O O O Zr Zr O O Zr Zr O O O O O O Zr Zr O O Zr Zr O O O O O O Zr Zr O O Zr Zr O O O O O O Zr Zr O O Zr Zr O O O Y O O O Y Y O O O Y O Y O O Y Y O O Y O Y O O O Y Y O O O Y O Y O O Y Y O O Y O Y O O O Y Y O O O Y O Y O O Y Y O O Y O Y O O O Y Y O O O Y O Y O O Y Y O O Y O Y O O O Y Y O O O Y O Y O O Y Y O O Y O", "substrate_atoms": 120, "positions_from_the_learned_potential_A": [[1.22, 3.36, 7.2], [-1.64, 7.77, 7.23], [-1.23, 10.57, 7.41], [0.04, 4.95, 7.65], [-0.07, 1.58, 7.68], [0.86, 6.87, 7.74], [3.31, 5.37, 8.56], [-2.53, 10.69, 8.98], [2.57, 7.21, 9.0], [-3.81, 9.0, 9.31], [0.77, 4.56, 9.42], [-1.24, 8.93, 9.43], [1.26, 6.86, 10.8], [-1.82, 11.28, 10.85], [3.81, 6.76, 10.96], [0.03, 1.26, 11.11], [-0.02, 5.09, 11.26], [0.71, 3.1, 11.71], [-1.83, 8.9, 12.17], [2.55, 6.93, 12.68], [-2.53, 10.71, 12.8], [1.27, 5.25, 12.93], [-4.38, 8.01, 13.02], [-1.27, 12.42, 13.06], [1.27, 3.08, 14.47], [-1.83, 7.49, 14.51], [-1.27, 10.25, 14.6], [0.01, 4.8, 14.73], [0.01, 1.26, 14.85], [0.71, 6.6, 15.37], [3.25, 5.1, 15.82], [-2.53, 10.44, 16.33], [2.55, 6.9, 16.46], [-3.81, 8.76, 16.58], [0.71, 4.2, 16.68], [-1.27, 8.62, 16.71], [1.27, 6.58, 18.13], [-1.83, 11.0, 18.16], [3.81, 6.45, 18.25], [0.01, 0.99, 18.38], [0.01, 4.77, 18.51], [0.71, 2.8, 19.02], [-1.79, 8.6, 19.52], [2.55, 6.65, 20.0], [-2.54, 10.39, 20.1], [1.28, 4.97, 20.22], [-4.35, 7.71, 20.28], [-1.27, 12.06, 20.41], [1.25, 2.77, 21.66], [3.28, 7.12, 21.8], [-1.27, 9.94, 22.12], [0.12, 4.52, 22.01], [0.01, 1.03, 22.08], [0.84, 6.33, 22.66], [-1.55, 12.14, 23.48], [-2.42, 10.09, 23.87], [2.58, 6.67, 23.82], [-3.77, 8.5, 23.74], [1.07, 3.98, 23.8], [-1.32, 7.96, 24.09], [1.22, 10.67, 7.2], [3.44, 7.77, 7.23], [-1.23, 3.26, 7.41], [0.04, 12.26, 7.65], [-0.07, 8.89, 7.68], [-4.23, 6.87, 7.74], [-1.77, 5.37, 8.56], [2.55, 10.69, 8.98], [-2.52, 7.21, 9.0], [1.28, 9.0, 9.31], [0.77, 11.87, 9.42], [3.85, 8.93, 9.43], [-3.82, 6.86, 10.8], [-1.82, 3.97, 10.85], [-1.27, 6.76, 10.96], [0.03, 8.57, 11.11], [-0.02, 12.4, 11.26], [0.71, 10.41, 11.71], [3.25, 8.9, 12.17], [-2.53, 6.93, 12.68], [2.55, 10.71, 12.8], [1.27, 12.56, 12.93], [0.71, 8.01, 13.02], [-1.27, 5.11, 13.06], [1.27, 10.39, 14.47], [3.25, 7.49, 14.51], [-1.27, 2.94, 14.6], [0.01, 12.11, 14.73], [0.01, 8.57, 14.85], [-4.38, 6.6, 15.37], [-1.83, 5.1, 15.82], [2.55, 10.44, 16.33], [-2.53, 6.9, 16.46], [1.27, 8.76, 16.58], [0.71, 11.51, 16.68], [3.81, 8.62, 16.71], [-3.81, 6.58, 18.13], [-1.83, 3.69, 18.16], [-1.27, 6.45, 18.25], [0.01, 8.3, 18.38], [0.01, 12.08, 18.51], [0.71, 10.11, 19.02], [3.28, 8.62, 19.52], [-2.53, 6.62, 19.97], [2.54, 10.43, 20.11], [1.27, 12.26, 20.22], [0.72, 7.73, 20.35], [-1.27, 4.82, 20.37], [1.26, 10.13, 21.81], [-1.8, 7.06, 21.81], [-1.27, 2.79, 21.91], [-0.01, 11.79, 22.09], [-0.02, 8.19, 22.21], [-4.39, 6.36, 22.55], [-1.41, 4.88, 23.6], [2.61, 10.18, 23.62], [-2.75, 6.5, 23.73], [1.27, 8.59, 23.9], [1.15, 11.59, 24.0], [3.82, 8.37, 23.81], [-2.47, 6.21, 43.19], [-1.67, 12.18, 43.2], [4.17, 8.31, 43.17], [1.36, 11.76, 43.16], [2.89, 10.16, 42.98], [-2.3, 10.19, 42.92], [1.39, 8.66, 42.8], [-0.96, 4.79, 42.87], [-1.57, 8.18, 43.01], [2.58, 6.81, 42.75], [1.27, 2.82, 41.46], [-0.0, 12.19, 41.52], [-3.56, 6.64, 41.37], [0.99, 6.36, 41.2], [-0.05, 8.31, 41.24], [-0.02, 1.03, 41.17], [-1.08, 10.3, 41.12], [-1.54, 2.72, 40.89], [-0.07, 4.5, 40.86], [3.75, 6.58, 40.86], [-2.58, 9.94, 39.46], [1.36, 8.55, 39.38], [0.85, 11.89, 39.39], [-1.37, 8.03, 39.33], [-2.96, 6.51, 39.2], [2.2, 6.52, 39.22], [-1.37, 4.99, 39.1], [-4.19, 8.44, 39.07], [1.39, 4.47, 39.05], [2.48, 10.38, 38.96], [3.72, 6.46, 37.61], [-0.08, 8.55, 37.56], [-1.56, 10.31, 37.53], [-1.06, 2.71, 37.36], [-0.05, 11.99, 37.29], [-0.05, 4.68, 37.29], [0.96, 6.66, 37.23], [-3.62, 6.36, 37.06], [-0.01, 0.82, 37.03], [1.27, 10.21, 36.97], [2.49, 6.29, 35.63], [-1.46, 4.9, 35.52], [-0.98, 8.23, 35.51], [1.27, 4.37, 35.47], [-2.23, 10.16, 35.37], [2.8, 10.16, 35.36], [-3.81, 8.64, 35.25], [-0.98, 12.09, 35.23], [3.62, 8.12, 35.21], [-2.59, 6.72, 35.1], [1.26, 10.11, 33.76], [-0.01, 4.89, 33.7], [1.46, 6.65, 33.67], [-4.13, 6.36, 33.5], [-0.05, 1.02, 33.44], [-0.05, 8.34, 33.44], [-1.06, 3.0, 33.37], [-1.56, 10.01, 33.2], [-0.09, 11.78, 33.17], [-1.36, 6.56, 33.12], [2.5, 9.95, 31.78], [-3.71, 8.55, 31.66], [0.89, 4.58, 31.65], [3.72, 8.03, 31.62], [2.13, 6.51, 31.51], [-2.89, 6.51, 31.51], [-1.37, 12.3, 31.4], [0.88, 8.43, 31.37], [1.37, 11.78, 31.36], [-2.59, 10.38, 31.24], [-1.38, 6.47, 29.89], [-0.08, 1.24, 29.84], [-1.57, 3.01, 29.82], [-1.05, 10.01, 29.66], [-0.05, 4.69, 29.6], [-0.05, 11.98, 29.55], [-4.14, 6.65, 29.49], [1.47, 6.36, 29.36], [-0.02, 8.12, 29.33], [1.26, 2.91, 29.29], [-2.62, 6.31, 27.88], [-1.46, 12.16, 27.78], [4.14, 8.28, 27.76], [1.25, 11.71, 27.69], [2.85, 10.19, 27.68], [-2.33, 10.16, 27.65], [1.29, 8.64, 27.58], [-0.98, 4.85, 27.56], [-1.46, 8.12, 27.49], [2.56, 6.73, 27.42], [1.17, 2.84, 26.18], [-0.02, 12.14, 25.84], [-3.5, 6.56, 25.73], [1.15, 6.4, 25.64], [-0.01, 8.33, 25.77], [-0.01, 1.07, 25.63], [-1.18, 10.26, 25.55], [-1.68, 2.89, 25.55], [-0.07, 4.54, 25.53], [3.78, 6.54, 25.56]], "relaxed_positions_A": [[1.22, 3.36, 7.2], [-1.64, 7.77, 7.23], [-1.23, 10.57, 7.41], [0.04, 4.95, 7.65], [-0.07, 1.58, 7.68], [0.86, 6.87, 7.74], [3.31, 5.37, 8.56], [-2.53, 10.69, 8.98], [2.57, 7.21, 9.0], [-3.81, 9.0, 9.31], [0.77, 4.56, 9.42], [-1.24, 8.93, 9.43], [1.26, 6.86, 10.8], [-1.82, 11.28, 10.85], [3.81, 6.76, 10.96], [0.03, 1.26, 11.11], [-0.02, 5.09, 11.26], [0.71, 3.1, 11.71], [-1.83, 8.9, 12.17], [2.55, 6.93, 12.68], [-2.53, 10.71, 12.8], [1.27, 5.25, 12.93], [-4.38, 8.01, 13.02], [-1.27, 12.42, 13.06], [1.27, 3.08, 14.47], [-1.83, 7.49, 14.51], [-1.27, 10.25, 14.6], [0.01, 4.8, 14.73], [0.01, 1.26, 14.85], [0.71, 6.6, 15.37], [3.25, 5.1, 15.82], [-2.53, 10.44, 16.33], [2.55, 6.9, 16.46], [-3.81, 8.76, 16.58], [0.71, 4.2, 16.68], [-1.27, 8.62, 16.71], [1.27, 6.58, 18.13], [-1.83, 11.0, 18.16], [3.81, 6.45, 18.25], [0.01, 0.99, 18.38], [0.01, 4.77, 18.51], [0.71, 2.8, 19.02], [-1.79, 8.61, 19.53], [2.55, 6.65, 20.0], [-2.54, 10.39, 20.11], [1.28, 4.97, 20.22], [-4.35, 7.7, 20.28], [-1.27, 12.06, 20.42], [1.24, 2.77, 21.65], [3.28, 7.1, 21.81], [-1.27, 9.94, 22.15], [0.11, 4.52, 22.01], [0.0, 1.03, 22.08], [0.83, 6.33, 22.67], [-1.55, 12.13, 23.51], [-2.42, 10.1, 23.91], [2.58, 6.67, 23.82], [-3.77, 8.49, 23.72], [1.07, 3.99, 23.79], [-1.32, 7.97, 24.1], [1.22, 10.67, 7.2], [3.44, 7.77, 7.23], [-1.23, 3.26, 7.41], [0.04, 12.26, 7.65], [-0.07, 8.89, 7.68], [-4.23, 6.87, 7.74], [-1.77, 5.37, 8.56], [2.55, 10.69, 8.98], [-2.52, 7.21, 9.0], [1.28, 9.0, 9.31], [0.77, 11.87, 9.42], [3.85, 8.93, 9.43], [-3.82, 6.86, 10.8], [-1.82, 3.97, 10.85], [-1.27, 6.76, 10.96], [0.03, 8.57, 11.11], [-0.02, 12.4, 11.26], [0.71, 10.41, 11.71], [3.25, 8.9, 12.17], [-2.53, 6.93, 12.68], [2.55, 10.71, 12.8], [1.27, 12.56, 12.93], [0.71, 8.01, 13.02], [-1.27, 5.11, 13.06], [1.27, 10.39, 14.47], [3.25, 7.49, 14.51], [-1.27, 2.94, 14.6], [0.01, 12.11, 14.73], [0.01, 8.57, 14.85], [-4.38, 6.6, 15.37], [-1.83, 5.1, 15.82], [2.55, 10.44, 16.33], [-2.53, 6.9, 16.46], [1.27, 8.76, 16.58], [0.71, 11.51, 16.68], [3.81, 8.62, 16.71], [-3.81, 6.58, 18.13], [-1.83, 3.69, 18.16], [-1.27, 6.45, 18.25], [0.01, 8.3, 18.38], [0.01, 12.08, 18.51], [0.71, 10.11, 19.02], [3.28, 8.62, 19.53], [-2.53, 6.62, 19.97], [2.53, 10.44, 20.11], [1.27, 12.26, 20.23], [0.72, 7.73, 20.35], [-1.27, 4.82, 20.36], [1.26, 10.13, 21.81], [-1.81, 7.06, 21.82], [-1.27, 2.79, 21.91], [-0.02, 11.78, 22.1], [-0.04, 8.2, 22.22], [-4.41, 6.36, 22.56], [-1.42, 4.88, 23.61], [2.61, 10.18, 23.62], [-2.76, 6.51, 23.73], [1.27, 8.59, 23.91], [1.14, 11.59, 24.0], [3.82, 8.37, 23.81], [-2.47, 6.21, 43.19], [-1.67, 12.18, 43.2], [4.17, 8.31, 43.17], [1.36, 11.76, 43.17], [2.89, 10.16, 42.98], [-2.3, 10.19, 42.93], [1.39, 8.66, 42.8], [-0.96, 4.79, 42.88], [-1.57, 8.18, 43.01], [2.58, 6.81, 42.75], [1.27, 2.82, 41.46], [-0.0, 12.19, 41.52], [-3.56, 6.64, 41.37], [0.99, 6.36, 41.2], [-0.05, 8.31, 41.24], [-0.02, 1.03, 41.17], [-1.08, 10.3, 41.12], [-1.54, 2.72, 40.89], [-0.07, 4.5, 40.86], [3.75, 6.58, 40.86], [-2.58, 9.94, 39.46], [1.36, 8.55, 39.38], [0.85, 11.89, 39.39], [-1.37, 8.03, 39.33], [-2.96, 6.51, 39.2], [2.2, 6.52, 39.22], [-1.37, 4.99, 39.1], [-4.19, 8.44, 39.07], [1.39, 4.47, 39.05], [2.48, 10.38, 38.96], [3.72, 6.46, 37.61], [-0.08, 8.55, 37.56], [-1.56, 10.31, 37.53], [-1.06, 2.71, 37.36], [-0.05, 11.99, 37.29], [-0.05, 4.68, 37.29], [0.96, 6.66, 37.23], [-3.62, 6.36, 37.06], [-0.01, 0.82, 37.03], [1.27, 10.21, 36.97], [2.49, 6.29, 35.63], [-1.46, 4.89, 35.52], [-0.98, 8.23, 35.51], [1.27, 4.37, 35.48], [-2.23, 10.16, 35.37], [2.8, 10.16, 35.37], [-3.81, 8.64, 35.26], [-0.98, 12.09, 35.23], [3.62, 8.12, 35.21], [-2.59, 6.72, 35.1], [1.26, 10.11, 33.76], [-0.01, 4.89, 33.7], [1.46, 6.65, 33.67], [-4.13, 6.36, 33.5], [-0.05, 1.02, 33.44], [-0.05, 8.34, 33.44], [-1.05, 3.0, 33.37], [-1.56, 10.01, 33.21], [-0.09, 11.78, 33.17], [-1.36, 6.56, 33.12], [2.5, 9.95, 31.78], [-3.71, 8.55, 31.66], [0.89, 4.58, 31.65], [3.72, 8.03, 31.62], [2.13, 6.51, 31.51], [-2.89, 6.51, 31.51], [-1.37, 12.3, 31.4], [0.88, 8.43, 31.37], [1.37, 11.78, 31.36], [-2.59, 10.38, 31.24], [-1.38, 6.47, 29.89], [-0.08, 1.24, 29.84], [-1.56, 3.01, 29.83], [-1.05, 10.01, 29.65], [-0.05, 4.69, 29.6], [-0.05, 11.98, 29.56], [-4.14, 6.65, 29.49], [1.47, 6.36, 29.36], [-0.02, 8.12, 29.33], [1.26, 2.91, 29.28], [-2.62, 6.31, 27.88], [-1.46, 12.16, 27.78], [4.15, 8.28, 27.76], [1.25, 11.71, 27.69], [2.85, 10.2, 27.68], [-2.32, 10.16, 27.65], [1.3, 8.64, 27.59], [-0.97, 4.85, 27.56], [-1.46, 8.12, 27.49], [2.56, 6.73, 27.42], [1.21, 2.85, 26.14], [-0.02, 12.15, 25.84], [-3.5, 6.57, 25.73], [1.15, 6.4, 25.65], [-0.0, 8.33, 25.78], [-0.01, 1.08, 25.63], [-1.15, 10.26, 25.57], [-1.67, 2.89, 25.55], [-0.08, 4.54, 25.52], [3.78, 6.55, 25.56]], "largest_force_eV_per_A": 0.027}, "notes_on_the_results": {"warnings": ["In the slab of Y₂O₃, the elements' potentials have shifted from the bulk's by amounts that differ by 0.28 eV, and their mean places its edges."]}, "run_times": ["structure search with the learned potential PET-MAD and D3 (220 atoms): 1,335 s on 16 vCPUs (AMD EPYC).", "r²SCAN+rVV10 potentials and edges of a bulk crystal in our DFT code, 2 runs (12 to 40 atoms): 8 to 9 s each on 16 vCPUs (AMD EPYC, Intel Xeon).", "HSE06 band edges of a bulk crystal in our DFT code (12 atoms): 8 s on 16 vCPUs (AMD EPYC).", "HSE06 band edges of a bulk crystal in our DFT code (40 atoms): 12 s on 60 vCPUs (AMD EPYC).", "r²SCAN+rVV10 relaxation of a slab in our DFT code, 7 runs (100 to 220 atoms): 50 to 319 s each on 16 vCPUs (AMD EPYC, Intel Xeon).", "r²SCAN+rVV10 single point of a slab in our DFT code, 3 runs (220 atoms): 169 to 185 s each on 60 vCPUs (AMD EPYC, Intel Xeon).", "r²SCAN+rVV10 single point of a slab in our DFT code, 4 runs (100 to 120 atoms): 89 to 148 s each on 16 vCPUs (AMD EPYC, Intel Xeon)."]}